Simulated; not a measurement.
{"subject": "a clean grain boundary", "material": "TiN (rock salt)", "boundary": "Σ5 (110)/(7-10)[001] asymmetric tilt boundary", "method": "Plane-wave PAW DFT in our DFT code, at 0 K, without vibrations or spin–orbit coupling. The cell is a periodic bicrystal of 168 atoms, with two equivalent boundaries about 13 Å apart. r²SCAN relaxed its atoms (to 0.01 eV/Å, from a shaken start in place of the program's test for saddles) and its third vector, with the other two held at r²SCAN's bulk lattice. The boundary's energy is the bicrystal's excess over the perfect crystal, on the same k-points in the plane. The work of separation is the energy to part one boundary into two faces in the same repeat, so it has no plastic work and no larger reconstruction. The faces are as the cut leaves them, and may keep part of the boundary. r²SCAN relaxed the faces on a coarser mesh, and their energy is on the bicrystal's. The values in PBEsol and RPBE are single points on r²SCAN's structures, scaled evenly to each method's own bulk volume. The bicrystal's mesh has 56 k-points, a Gaussian smearing of 0.15 eV is extrapolated to none, and the smooth cutoff's middle is 510 eV in r²SCAN, 480 eV in PBEsol and 480 eV in RPBE. The search for lower electronic states was on for these energies.", "search": "Potentials only proposed the structures. 2,034 trials, many with annealing, varied the grains' slide and the boundary's number of atoms, in one coincidence cell alone, at the crystal's own composition. Most ran on the learned potential NEP89, and the learned potential PET-MAD ranked the best. The first two searches, which were independent, ended on the same energy. r²SCAN relaxed 3 candidates, and this is the lowest that ended soundly, or the simplest within 0.003 J/m² plus 0.7% of it. The cut is the weakest that the potential found among 113 flat and wavy ones, with the two weakest compared in r²SCAN.", "lab_check": "Our energies of conducting compounds' boundaries have no lab check, as we found no usable measurement.", "our_tests": "These are of samples from all our crystals. Of 62 boundaries searched again, about three times as long and from other seeds, 4 fell by 3 to 5% in energy and no other by over 1%. In 30, grains 1.7 times as thick changed the energy by 1.3% on average (at most 6.5%), and the excess volume by 0.03 Å (10% of its mean). Relaxing 13 again, with no symmetry and the program's own tolerances and test for saddles, left 12 within 0.5%, while one grain of the other transformed. On six, VASP's r²SCAN was within 3% of our DFT code's in the work of separation, and in the energy within 4%, or 0.003 J/m² for a twin of 0.02.", "doubts": ["Its work of separation is an upper bound, as a larger repeat or a further search may find a weaker cut.", "Some of these results are doubtful; see the notes after them."], "geometry": {"disorientation_deg": 36.9, "lower_grain's_directions": {"x": "[001]", "y": "[1-10]"}, "r²SCAN_lattice_constants_A": [4.232, 4.232, 4.232], "in_series": ["the misorientation of the (310) twin, on other planes through [001], at 26.6° (the plane's inclination to (310))"]}, "boundary_energy_J_m2": {"r²SCAN": 2.018, "PBEsol": 2.153, "RPBE": 1.61}, "work_of_separation_J_m2": {"r²SCAN": 1.89, "PBEsol": 1.83, "RPBE": 1.2}, "agreement": "The methods agree on the sign of the boundary's energy, and span 27% of r²SCAN's value. The methods agree on the sign of the work of separation, and span 37% of r²SCAN's value.", "r²SCAN_plain_faces": {"about": "r²SCAN relaxed the perfect crystal's slab, 14 Å thick or more and in its smallest repeat, at the flat cut on this plane that the potential found weakest. Where the grains' planes differ, it's the mean of their two slabs. They weren't rebuilt, and here lie well above the faces that the boundary's own cut leaves. The work to those faces is the work of that cleaving less the boundary's energy.", "work_of_cleaving_the_perfect_crystal_J_m2": 4.69, "work_of_separation_to_those_faces_J_m2": 2.67}, "r²SCAN_form": {"about": "A bond joins unlike atoms within 2.64 Å, so any between like atoms go uncounted. An atom is disturbed if its nearest shells, of twelve or more atoms, lie, as a root mean square, over a tenth of the shortest bond from their places in either grain. A hole's radius is the distance from its middle to the nearest nucleus. Counts are for one boundary.", "excess_volume_A3_per_A2": 0.86, "repeat_in_coincidence_cells": 1, "repeat's_area_A2": 63.3, "the_boundary's_plane_is": "no mirror or glide plane", "disturbed_atoms_per_nm2": 63.2, "net_bonds_missing_per_nm2": 18.9, "bonds_cut_in_separation_per_nm2": 18.9, "shortest_distances_A": {"bicrystal": {"N–N": 2.78, "N–Ti": 1.94, "Ti–Ti": 2.76}, "bulk": {"N–N": 2.99, "N–Ti": 2.12, "Ti–Ti": 2.99}}, "roomiest_hole's_radius_A": {"bicrystal": 2.35, "bulk": 1.83}}, "r²SCAN_sites": {"about": "The 12 most disturbed of the boundary's unlike sites, and then the bulk's.", "columns": ["element", "height_over_the_boundary_A", "in_each_repeat", "bonds", "shortest_bond_A", "mean_bond_A", "voronoi_volume_A3", "bader_charge_e"], "rows": [["Ti", 0.54, 1, 5, 1.99, 2.08, 11.0, 1.76], ["N", 0.59, 1, 5, 2.02, 2.09, 11.2, -1.74], ["Ti", -0.86, 1, 5, 1.98, 2.05, 11.2, 1.84], ["N", -0.81, 1, 5, 2.01, 2.08, 11.5, -1.75], ["Ti", 0.24, 1, 5, 2.05, 2.13, 11.3, 1.57], ["Ti", -2.23, 1, 5, 2.01, 2.09, 11.4, 1.72], ["N", 0.21, 1, 5, 1.97, 2.06, 10.4, -1.72], ["N", -2.24, 1, 5, 2.02, 2.09, 11.3, -1.74], ["Ti", -0.24, 1, 5, 1.97, 2.08, 11.8, 1.82], ["Ti", 1.18, 1, 5, 1.94, 2.06, 11.5, 1.84], ["N", -0.21, 1, 5, 2.01, 2.08, 12.2, -1.77], ["N", 1.16, 1, 5, 2.02, 2.09, 12.4, -1.79], ["Ti", "bulk", null, 6, 2.12, 2.12, 9.5, 1.83], ["N", "bulk", null, 6, 2.12, 2.12, 9.5, -1.83]]}, "r²SCAN_other_forms": [{"repeat_in_coincidence_cells": 1, "boundary_energy_J_m2": 2.098, "excess_volume_A3_per_A2": 0.99}, {"repeat_in_coincidence_cells": 1, "boundary_energy_J_m2": 2.111, "excess_volume_A3_per_A2": 0.73}], "r²SCAN_structure": {"about": "The relaxed bicrystal, in Cartesian Å. One boundary lies at z = 13.43, and the other at about -2.", "cell": [[4.232, 0.0, 0.0], [0.0, 14.963, 0.0], [0.0, -3.49, 26.858]], "atoms": ["Ti 3.17 12.55 0.54", "N 1.06 12.67 0.61", "N 1.06 0.71 0.62", "Ti 3.17 3.84 0.65", "N 1.06 3.77 0.66", "N 1.06 9.66 0.71", "Ti 3.17 9.67 0.76", "Ti 3.17 0.59 0.77", "N 1.06 6.81 0.86", "Ti 3.17 6.83 0.87", "Ti 1.06 2.18 2.03", "N 3.17 2.26 2.08", "N 3.17 14.18 2.15", "Ti 1.06 5.24 2.16", "N 3.17 5.24 2.18", "N 3.17 11.21 2.19", "Ti 1.06 11.27 2.19", "Ti 1.06 14.17 2.20", "Ti 1.06 8.29 2.25", "N 3.17 8.23 2.28", "Ti 3.17 3.71 3.62", "N 1.06 3.72 3.62", "N 1.06 0.74 3.64", "Ti 3.17 12.74 3.66", "Ti 3.17 0.77 3.67", "N 1.06 6.74 3.70", "N 1.06 12.71 3.71", "Ti 3.17 9.73 3.72", "N 1.06 9.77 3.73", "Ti 3.17 6.71 3.73", "Ti 1.06 2.23 5.12", "N 3.17 2.23 5.16", "N 3.17 5.20 5.16", "Ti 1.06 5.23 5.17", "Ti 1.06 14.22 5.17", "N 3.17 14.22 5.18", "N 3.17 8.24 5.19", "N 3.17 11.26 5.20", "Ti 1.06 8.23 5.22", "Ti 1.06 11.23 5.22", "Ti 3.17 3.73 6.63", "Ti 3.17 6.73 6.63", "N 1.06 3.71 6.66", "N 1.06 6.72 6.66", "N 1.06 0.74 6.67", "Ti 3.17 0.75 6.68", "Ti 3.17 9.74 6.68", "N 1.06 9.76 6.69", "N 1.06 12.73 6.69", "Ti 3.17 12.73 6.73", "Ti 1.06 8.25 8.12", "N 3.17 5.19 8.12", "Ti 1.06 5.23 8.13", "N 3.17 2.25 8.14", "N 3.17 8.22 8.15", "Ti 1.06 -0.77 8.18", "Ti 1.06 2.23 8.19", "N 3.17 -0.74 8.21", "N 3.17 11.25 8.23", "Ti 1.06 11.25 8.23", "N 1.06 6.73 9.57", "Ti 3.17 6.67 9.60", "Ti 3.17 0.79 9.65", "Ti 3.17 3.70 9.66", "N 1.06 3.75 9.67", "N 1.06 9.73 9.67", "Ti 3.17 9.72 9.70", "N 1.06 0.79 9.70", "N 1.06 12.71 9.77", "Ti 3.17 12.78 9.82", "Ti 1.06 8.14 10.98", "N 3.17 8.16 10.99", "Ti 1.06 -0.59 11.09", "Ti 1.06 5.30 11.09", "N 3.17 5.30 11.14", "N 3.17 11.20 11.19", "Ti 1.06 11.12 11.20", "N 3.17 -0.71 11.23", "N 3.17 2.29 11.24", "Ti 1.06 2.41 11.31", "Ti 3.17 0.74 12.57", "Ti 3.17 4.00 12.58", "N 1.06 0.76 12.62", "N 1.06 6.96 12.64", "N 1.06 3.88 12.71", "Ti 3.17 7.17 12.76", "Ti 3.17 10.90 13.19", "N 1.06 11.05 13.22", "N 3.17 8.98 13.64", "Ti 1.06 8.98 13.67", "Ti 1.06 5.43 13.97", "N 3.17 5.42 14.02", "N 3.17 0.64 14.59", "Ti 1.06 0.51 14.61", "N 1.06 -1.39 15.00", "Ti 3.17 -1.41 15.14", "Ti 1.06 11.52 15.20", "N 3.17 11.47 15.28", "N 1.06 9.42 15.67", "Ti 3.17 9.39 15.71", "Ti 3.17 5.32 16.05", "N 1.06 5.31 16.10", "N 3.17 7.39 16.14", "Ti 1.06 7.38 16.17", "N 3.17 3.23 16.42", "Ti 1.06 3.26 16.52", "Ti 3.17 1.16 16.60", "N 1.06 1.11 16.66", "N 3.17 -1.01 17.06", "Ti 1.06 -1.01 17.12", "Ti 3.17 11.82 17.43", "N 1.06 11.86 17.44", "Ti 1.06 9.78 17.75", "N 3.17 9.77 17.81", "N 1.06 7.69 18.12", "Ti 3.17 7.68 18.16", "Ti 1.06 5.59 18.27", "N 3.17 5.58 18.30", "N 1.06 3.48 18.48", "Ti 3.17 3.50 18.55", "Ti 1.06 1.38 18.78", "N 3.17 1.40 18.80", "Ti 3.17 -0.70 19.11", "N 1.06 -0.71 19.20", "N 3.17 12.18 19.51", "Ti 1.06 12.17 19.60", "N 1.06 10.08 19.91", "Ti 3.17 10.09 19.93", "Ti 1.06 7.98 20.16", "N 3.17 7.99 20.23", "N 1.06 5.89 20.41", "Ti 3.17 5.89 20.44", "Ti 1.06 3.79 20.55", "N 3.17 3.78 20.59", "N 1.06 1.71 20.90", "Ti 3.17 1.69 20.96", "N 3.17 -0.38 21.27", "Ti 1.06 -0.35 21.28", "Ti 3.17 -2.48 21.59", "N 1.06 -2.48 21.65", "N 3.17 10.36 22.05", "Ti 1.06 10.31 22.10", "Ti 3.17 8.22 22.19", "N 1.06 8.24 22.29", "Ti 3.17 4.09 22.54", "N 1.06 4.08 22.57", "N 3.17 6.16 22.61", "Ti 1.06 6.15 22.66", "Ti 1.06 2.09 23.00", "N 3.17 2.05 23.03", "N 1.06 0.00 23.43", "Ti 3.17 -0.05 23.51", "Ti 1.06 -2.08 23.57", "N 3.17 -2.10 23.71", "Ti 3.17 10.97 24.10", "N 1.06 10.83 24.12", "N 1.06 6.06 24.69", "Ti 3.17 6.05 24.74", "Ti 3.17 2.49 25.04", "N 1.06 2.49 25.07", "N 3.17 0.43 25.49", "Ti 1.06 0.57 25.52", "Ti 1.06 4.30 25.95", "N 3.17 7.59 25.99", "N 3.17 4.51 26.07", "N 3.17 10.71 26.09", "Ti 1.06 7.47 26.13", "Ti 1.06 10.73 26.14"]}, "notes_on_the_results": {"doubts": ["The grains are distorted even in their middles (an atom's neighbours lie up to 0.13 Å from their places), so the two boundaries interact. ", "Its other forms may differ from it only in their grains' thickness."]}, "run_times": ["search for the boundary's low forms, on the learned potential NEP89 (in LAMMPS) and the learned potential PET-MAD, 2 runs: 1,780 to 1,849 s each on 16 vCPUs (AMD EPYC, Intel Xeon).", "r²SCAN relaxation of the bulk, in our DFT code (2 atoms): 16 s on 16 vCPUs (AMD EPYC).", "r²SCAN relaxation of one form of the boundary, with single points of it and of the perfect crystal, in our DFT code, 3 runs (168 to 190 atoms): 862 to 1,161 s each on 32 vCPUs (AMD EPYC 9755, Intel Xeon).", "r²SCAN single points of the bicrystal and the perfect crystal, in our DFT code (168 atoms): 3,132 s on 32 vCPUs (AMD EPYC 9755).", "search for the weakest cut, on the learned potential PET-MAD (168 atoms): 187 s on 16 vCPUs (Intel Xeon).", "r²SCAN relaxation and single point of the cleaved cell, in our DFT code, 2 runs (168 atoms): 1,381 to 2,392 s each on 32 vCPUs (Intel Xeon).", "PBEsol relaxation of the bulk, in our DFT code (2 atoms): 14 s on 16 vCPUs (AMD EPYC).", "PBEsol single points of the bicrystal and the perfect crystal, in our DFT code (168 atoms): 62 s on one H100.", "PBEsol single point of the cleaved cell, in our DFT code (168 atoms): 33 s on one H100.", "RPBE relaxation of the bulk, in our DFT code (2 atoms): 17 s on 16 vCPUs (AMD EPYC).", "RPBE single points of the bicrystal and the perfect crystal, in our DFT code (168 atoms): 46 s on one H100.", "RPBE single point of the cleaved cell, in our DFT code (168 atoms): 34 s on one H100.", "r²SCAN single points of the bicrystal and the perfect crystal, in our DFT code, 2 runs (182 to 190 atoms): 204 to 210 s each on one H100.", "search for the perfect crystal's weakest flat cut, on the learned potential PET-MAD (20 atoms): 29 s on 8 vCPUs (AMD EPYC).", "r²SCAN relaxation and single point of the cleaved cell, in our DFT code (20 atoms): 274 s on 8 vCPUs (Intel Xeon).", "r²SCAN relaxation and single point of the cleaved cell, in our DFT code (94 atoms): 36 s on one H100."]}